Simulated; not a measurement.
{"title": "A radical breaks one of a surface atom's bonds (the etchant: Br; the surface: Si(111), with one Br on each top Si atom; the site: 1; the bond: to *Si (a back bond); the atom's end groups: Br₂; the atom's bonds to the solid: 2; the atom that the radical attacks: the reacting one; the earlier steps: 1 × Br₂)", "sort": "a radical breaks one of a surface atom's bonds", "series": [{"series": "A radical breaks one of a surface atom's bonds (the surface: Si(111), with one Br on each top Si atom; the site: 1; the bond: to *Si (a back bond); the atom's end groups: Br₂; the atom's bonds to the solid: 2; the atom that the radical attacks: the reacting one; the earlier steps: 1 × Br₂)", "what_changes": "the etchant", "here": "Br"}, {"series": "A radical breaks one of a surface atom's bonds (the etchant: Br; the atom's end groups: Br₂; the atom's bonds to the solid: 2; the atom that the radical attacks: the reacting one; the earlier steps: 1 × Br₂; the kind of bond: one to the solid)", "what_changes": "the surface and its site", "here": "Si(111), with one Br on each top Si atom; site 1; (*Si)₂SiBr₂; bond to *Si (a back bond)"}, {"series": "A radical breaks one of a surface atom's bonds (the etchant: Br; the surface: Si(111), with one Br on each top Si atom; the site: 1; the atom's end groups at first: Br; the atom that the radical attacks: the reacting one; the kind of bond: one to the solid; the earlier steps' gas: Br₂)", "what_changes": "the number of earlier steps on that atom", "here": "1, (*Si)₂SiBr₂, bond to *Si (a back bond)"}, {"series": "A radical breaks one of a surface atom's bonds (the etchant: X; the surface: Si(111), with one X on each top Si atom; the site: 1; the bond: to *Si (a back bond); the atom's end groups: X₂; the atom's bonds to the solid: 2; the atom that the radical attacks: the reacting one; the earlier steps: 1 × X₂)", "what_changes": "the halogen X", "here": "Br"}], "method": "The structures were to be converged with r²SCAN+rVV10 on a slab, in the DFT code, after any search for them with a learned potential.", "no_result": "The step wasn't searched, since the product of the earlier step (*Si)₃SiBr + Br₂(g) → (*Si)₂SiBr₂ + *SiBr rearranged as it relaxed. ", "run_times": ["r²SCAN+rVV10 relaxation, with the learned potential PET-MAD choosing the steps, 5 runs (72 to 74 atoms): 26 to 43 s each on 16 vCPUs (AMD EPYC).", "r²SCAN+rVV10 single point, with a search for lower electronic states, 5 runs (72 to 74 atoms): 44 to 65 s each on 16 vCPUs (AMD EPYC).", "search for the lowest product with the learned potential PET-MAD and D3(BJ), 2 runs (74 atoms): 204 to 229 s each on 16 vCPUs (AMD EPYC, Intel Xeon).", "r²SCAN+rVV10 relaxation of a molecule in the DFT code, with the learned potential PET-MAD choosing the steps (2 atoms): 9 s on 8 vCPUs (AMD EPYC).", "r²SCAN+rVV10 single point of a molecule in the DFT code, with a search for lower electronic states (2 atoms): 12 s on 8 vCPUs (AMD EPYC)."]}